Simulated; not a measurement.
{"material": "Pm-3m YPt₃(100) on F-43m ZnS(110)", "family": "metals on semiconductors and insulators", "design": {"substrate": "ZnS", "film": "YPt3", "fit": 1}, "method": "One abrupt interface between two stoichiometric slabs in vacuum, at 0 K, with the film strained to the substrate. Indices are on the axes of each space group's standard setting. Each crystal was relaxed beforehand in r²SCAN+rVV10 in VASP. The learned potential PET-MAD ranked its faces and endings, and with D3 chose the arrangement, and but for magnetic metals and some other magnets set the film's thinning and inner displacements and each slab's far face, which DFT holds as they are. r²SCAN+rVV10 in our DFT code (PAW, 480 eV, dipole correction) relaxed up to 6 Å on each side of the interface, and the same atoms of each slab alone, for up to three pairs of endings. The values are those of the pair with the highest work of separation less the cost of its two cuts, which is the potential's less what the bare slabs gain in DFT. Band edges are those of the unstrained bulk crystals in HSE06, plus any spin–orbit shift from r²SCAN in VASP, lined up by the atoms' potentials in each slab's middle, and followed to the interface along any field there.", "check_against_measurements": {"summary": "The barriers were compared with published measurements on 249 pairs, whatever face was measured and with a pair's two barriers related by its measured gap, and were 0.45 eV off for electrons and 0.53 for holes (root mean square), with the largest misses on wide gaps. Their differences between two substrates under one metal beat predicting none, though for electrons only narrowly without the gaps of over 5 eV, but those between two metals on one substrate didn't: they were 0.44 eV off against 0.38, though 70% of those measured at 0.2 eV or more had the right sign. The works were compared with those of 62 pairs, mostly from liquid drops on ceramics or glass and then raised by 28% (the median by which the solid metals' calculated surface energies exceed their liquids' measured surface tensions), and were 0.76 J/m² too high on average, most of all on nitrides, SiC and diamond, and their differences were worse than predicting none (1.04 against 0.54 J/m²). The dipole is unchecked. Where two metals' barriers were calculated to differ by 0.65 eV or more, the measured difference was typically a third of that, so a ranking of metals is the calculation's, and may not hold in real contacts. The 25 electron barriers that were calculated at 0.6 eV or less, with 1.5 eV or more for holes, were 0.5 eV too low on average. About a fifth of the library was added after this comparison: most of its magnets, ordered alloys and semimetals, every crystal of over 24 atoms, and those with Pr, Nd or a noble gas. Eleven electron barriers with those metals, seven of them Cr's, were then 0.77 eV off, or 0.43 without Cr on BN, which was 2.2 eV too low. Three more were stopped unfinished.", "properties": {"electron barrier": {"bar": "missed, with an error in a change of substrate of 0.63 eV, against a bar of 0.40 and 1.31 for predicting no change", "least_change_taken_as_resolved": "0.65 eV"}, "hole barrier": {"bar": "missed, with an error in a change of substrate of 0.80 eV, against a bar of 0.40 and 1.71 for predicting no change", "least_change_taken_as_resolved": "0.8 eV"}}, "failed": {"a barrier's change between two metals on one substrate": "an error of 0.44 eV, against a bar of 0.40 and 0.38 for predicting no change", "work of separation": "an error in a change of 1.04 J/m², against a bar of 0.45 and 0.54 for predicting no change"}}, "known_limit": "Against measurements of liquid metals on crystals with a gap, this method's works of separation did worse than predicting no change. They are those of ideal, clean faces, and can be many times the measured ones, above all on diamond, SiC and nitrides. Our DFT code often warns that a k-mesh, which is shifted off Γ, lacks the crystal's symmetry. For 107 bulk crystals with that warning, the HSE06 gaps were within 0.1 eV of VASP's. Its effect on the slabs is untested.", "warnings": ["Nothing tests how far the two crystals would react in time, or whether this interface could be grown. Other faces, endings or oxygen contents can give very different values."], "caution": "Some of these results are doubtful; see the notes after them.", "substrate": {"formula": "ZnS", "space_group": "F-43m", "lattice_lengths_A": [5.37, 5.37, 5.37], "face": "(110)", "cells_in_the_ending": 1, "outer_planes_before_relaxing": "ZnS, ZnS at 1.9 Å", "on_the_relaxed_bare_face": "each element's outermost atom lies at a depth of 0.0 Å for S and 0.6 Å for Zn", "hse06_gap_eV": 3.4, "r2scan_rvv10_gap_without_spin_orbit_coupling_eV": 2.7, "spin_orbit_coupling_included": true, "bare_ionisation_energy_eV": 6.79, "bare_electron_affinity_eV": 3.39}, "film": {"formula": "YPt3", "space_group": "Pm-3m", "lattice_lengths_A": [4.088, 4.088, 4.088], "face": "(100)", "cells_in_the_ending": 1, "outer_planes_before_relaxing": "Pt₂, YPt at 2.0 Å", "on_the_relaxed_bare_face": "each element's outermost atom lies at a depth of 0.0 Å for Pt and 1.9 Å for Y", "note": "The lattice lengths are the unstrained crystal's, and the bare levels the strained film's.", "bare_work_function_eV": 5.35}, "fit": "6 cells of YPt₃(100) on 5 of ZnS(110), with [012] along [1-11], in 102.0 Å² and 172 atoms; the film is strained by +3.9% and −2.1% in the plane and −0.8% along its normal", "values": {"electron_barrier_eV": 1.52, "hole_barrier_eV": 1.88, "work_of_separation_J_per_m2": 1.71, "shortest_distance_across_A": 2.3, "interface_dipole_eV": 0.43}, "standard_errors": {}, "definitions": {"electron_barrier_eV": "The substrate's conduction edge less the Fermi level.", "hole_barrier_eV": "The Fermi level less the substrate's valence edge.", "work_of_separation_J_per_m2": "The energy to part the interface into two relaxed slabs, with the film still strained.", "shortest_distance_across_A": "The shortest distance between an atom of the substrate and one of the film.", "interface_dipole_eV": "How far joining raises the film's levels against the substrate's, from where a common vacuum level puts them."}, "search": ["the learned potential PET-MAD, with D3's dispersion, relaxed 32 placings of 2 pairs of endings, and has a work of separation of 1.81 J/m² for this one", "ZnS ends, before relaxing and in one cell of its face, in ZnS, ZnS at 1.9 Å", "YPt₃ ends, before relaxing and in one cell of its face, in Pt₂, YPt at 2.0 Å"], "other_endings": ["in the same DFT with YPt₃ ending in YPt, Pt₂ at 2.0 Å, which ranks 0.05 J/m² behind: electron barrier 1.40 eV, hole barrier 2.00 eV, dipole −0.85 eV and work of separation 1.66 J/m², with a bare work function of 3.95 eV for YPt₃ and Pt–Zn nearest across (its joined cell's furthest atom, of Zn, moved 2.46 Å; less sure, for a rearranged joined cell)"], "bonding": "shortest distance across 2.30 Å (Pt–S, the film's atom first); contacts within 1.17 times their covalent radii and 0.7 Å of both atoms' shortest: Pt–S 10.8 per nm² at 2.30–2.57 Å, Pt–Zn 13.7 per nm² at 2.48–2.85 Å", "structure": {"cell_A": [[-7.595, 5.37, 0.0], [-3.798, -10.741, 0.0], [0.0, 0.0, 43.2]], "symbols": "Zn S Zn S Zn S Zn S Zn S Zn S Zn S Zn S Zn S Zn S Zn S Zn S Zn S Zn S Zn S Zn S Zn S Zn S Zn S Zn S Zn S Zn S Zn S Zn S Zn S Zn S Zn S Zn S Zn S Zn S Zn S Zn S Zn S Zn S Zn S Zn S Zn S Zn S Zn S Zn S Zn S Zn S Zn S Zn S Zn S Zn S Zn S Zn S Zn S Zn S Y Pt Pt Pt Y Pt Pt Pt Y Pt Pt Pt Y Pt Pt Pt Y Pt Pt Pt Y Pt Pt Pt Y Pt Pt Pt Y Pt Pt Pt Y Pt Pt Pt Y Pt Pt Pt Y Pt Pt Pt Y Pt Pt Pt Y Pt Pt Pt Y Pt Pt Pt Y Pt Pt Pt Y Pt Pt Pt Y Pt Pt Pt Y Pt Pt Pt", "substrate_atoms": 100, "positions_from_the_learned_potential_A": [[-5.7, -2.3, 7.44], [-3.8, -1.25, 6.88], [-7.59, -5.37, 8.82], [-5.7, -4.03, 8.92], [-5.7, -2.67, 10.83], [-7.59, -1.32, 10.78], [-3.8, -0.0, 12.7], [-5.7, -4.03, 12.7], [-5.7, -2.69, 14.6], [-3.8, -1.34, 14.6], [-7.6, -5.37, 16.5], [-5.7, -4.03, 16.5], [-5.7, -2.69, 18.39], [-7.6, -1.34, 18.39], [-7.6, -5.36, 20.26], [-5.69, -4.04, 20.28], [-5.66, -2.71, 22.18], [-7.62, -1.45, 22.16], [-7.69, -5.19, 23.86], [-5.67, -4.05, 24.09], [-5.7, 3.07, 7.44], [-7.6, -6.62, 6.88], [-7.59, -0.0, 8.82], [-5.7, 1.34, 8.92], [-5.7, 2.7, 10.83], [-7.59, 4.05, 10.78], [-7.6, -5.37, 12.7], [-5.7, 1.34, 12.7], [-5.7, 2.69, 14.6], [-7.6, -6.71, 14.6], [-7.6, 0.0, 16.5], [-5.7, 1.34, 16.5], [-5.7, 2.69, 18.39], [-7.6, 4.03, 18.39], [-7.58, -0.01, 20.32], [-5.69, 1.32, 20.27], [-5.68, 2.64, 22.18], [-7.59, 3.95, 22.13], [-7.55, -1.08, 24.41], [-5.81, 1.28, 24.02], [-1.9, -2.3, 7.44], [-7.6, 4.12, 6.88], [-3.8, -5.37, 8.82], [-1.9, -4.03, 8.92], [-1.9, -2.67, 10.83], [-3.8, -1.32, 10.78], [-0.0, -0.0, 12.7], [-1.9, -4.03, 12.7], [-1.9, -2.69, 14.6], [-7.6, 4.03, 14.6], [-3.8, -5.37, 16.5], [-1.9, -4.03, 16.5], [-1.9, -2.69, 18.39], [-3.8, -1.34, 18.39], [-3.77, -5.34, 20.28], [-1.88, -4.02, 20.35], [-1.94, -2.65, 22.22], [-3.82, -1.33, 22.18], [-3.27, -6.14, 24.51], [-2.09, -3.13, 24.71], [-5.7, -7.67, 7.44], [-3.8, -6.62, 6.88], [-3.8, -0.0, 8.82], [-5.7, -9.4, 8.92], [-5.7, -8.05, 10.83], [-7.59, -6.69, 10.78], [-3.8, -5.37, 12.7], [-1.9, 1.34, 12.7], [-5.7, -8.06, 14.6], [-3.8, -6.71, 14.6], [-3.8, 0.0, 16.5], [-1.9, 1.34, 16.5], [-5.7, -8.06, 18.39], [-7.6, -6.71, 18.39], [-3.78, 0.0, 20.28], [-5.7, -9.36, 20.3], [-5.66, -7.87, 22.11], [-7.63, -6.69, 22.15], [-3.85, 0.09, 24.06], [-5.69, -9.34, 23.86], [-9.5, -2.3, 7.44], [-7.6, -1.25, 6.88], [-7.59, 5.37, 8.82], [-9.49, -4.03, 8.92], [-9.49, -2.67, 10.83], [-3.8, -6.69, 10.78], [-7.6, -0.0, 12.7], [-9.49, -4.03, 12.7], [-9.49, -2.69, 14.6], [-7.6, -1.34, 14.6], [0.0, 0.0, 16.5], [-9.49, -4.03, 16.5], [-9.49, -2.69, 18.39], [-3.8, -6.71, 18.39], [-0.05, -0.01, 20.28], [-9.53, -4.07, 20.25], [-9.58, -2.68, 22.06], [-3.75, -6.59, 22.26], [-0.31, -0.22, 24.04], [-9.69, -3.97, 24.06], [-6.83, -7.7, 36.32], [-5.88, 3.93, 36.02], [-7.78, -5.91, 34.17], [-4.93, 2.14, 34.15], [-6.83, -7.7, 32.12], [-5.88, 3.93, 32.1], [-7.77, -5.89, 30.13], [-4.96, 2.13, 30.11], [-6.87, -7.72, 28.18], [-5.88, 3.97, 28.18], [-7.64, -5.92, 26.23], [-5.27, 2.55, 25.9], [-4.93, -2.33, 36.32], [-7.78, -1.44, 36.02], [-5.88, -0.54, 34.17], [-6.83, -3.23, 34.15], [-4.93, -2.33, 32.12], [-7.78, -1.44, 32.1], [-5.91, -0.53, 30.06], [-6.81, -3.2, 30.09], [-4.93, -2.32, 28.06], [-7.78, -1.39, 27.94], [-5.72, -0.43, 26.01], [-6.72, -3.06, 25.95], [-6.83, 1.25, 36.32], [-2.09, -3.23, 36.02], [-7.78, 3.04, 34.17], [-8.73, 0.35, 34.15], [-6.83, 1.25, 32.12], [-2.08, -3.23, 32.1], [-7.8, 3.03, 30.08], [-8.71, 0.33, 30.06], [-6.82, 1.3, 28.0], [-2.13, -3.27, 28.12], [-7.89, 3.17, 25.83], [-8.86, 0.39, 25.95], [-1.13, -0.54, 36.32], [-3.98, 0.35, 36.02], [-2.08, 1.25, 34.17], [-3.03, -1.44, 34.15], [-1.13, -0.54, 32.12], [-3.98, 0.35, 32.1], [-2.06, 1.22, 30.11], [-3.02, -1.45, 30.11], [-1.11, -0.55, 28.01], [-3.94, 0.34, 28.13], [-2.4, 1.3, 26.11], [-3.06, -1.38, 26.02], [-8.73, -4.12, 36.32], [-3.98, -8.6, 36.02], [-9.68, -2.33, 34.17], [-10.63, -5.02, 34.15], [-8.73, -4.12, 32.12], [-3.98, -8.6, 32.1], [-9.68, -2.32, 30.08], [-10.64, -5.0, 30.09], [-8.66, -4.06, 28.11], [-3.98, -8.65, 28.03], [-9.39, -2.37, 25.79], [-10.27, -5.23, 26.07], [-3.03, -5.91, 36.32], [-5.88, -5.02, 36.02], [-3.98, -4.12, 34.17], [-4.93, -6.81, 34.15], [-3.03, -5.91, 32.12], [-5.88, -5.02, 32.1], [-3.98, -4.14, 30.09], [-4.91, -6.82, 30.11], [-3.05, -5.99, 28.0], [-5.81, -5.0, 28.08], [-4.02, -4.12, 25.92], [-5.07, -6.89, 26.13]], "relaxed_positions_A": [[-5.7, -2.3, 7.44], [-3.8, -1.25, 6.88], [-7.59, -5.37, 8.82], [-5.7, -4.03, 8.92], [-5.7, -2.67, 10.83], [-7.59, -1.32, 10.78], [-3.8, 0.0, 12.7], [-5.7, -4.03, 12.7], [-5.7, -2.69, 14.6], [-3.8, -1.34, 14.6], [-7.6, -5.37, 16.5], [-5.7, -4.03, 16.5], [-5.7, -2.69, 18.39], [-7.6, -1.34, 18.39], [-7.6, -5.36, 20.27], [-5.69, -4.04, 20.28], [-5.66, -2.72, 22.21], [-7.61, -1.45, 22.15], [-7.72, -5.19, 23.9], [-5.67, -4.09, 24.09], [-5.7, 3.07, 7.44], [-7.6, -6.62, 6.88], [-7.59, -0.0, 8.82], [-5.7, 1.34, 8.92], [-5.7, 2.7, 10.83], [-7.59, 4.05, 10.78], [-7.6, -5.37, 12.7], [-5.7, 1.34, 12.7], [-5.7, 2.69, 14.6], [-7.6, -6.71, 14.6], [-7.6, 0.0, 16.5], [-5.7, 1.34, 16.5], [-5.7, 2.69, 18.39], [-7.6, 4.03, 18.39], [-7.58, -0.0, 20.31], [-5.68, 1.32, 20.28], [-5.68, 2.64, 22.19], [-7.59, 3.95, 22.12], [-7.63, -1.18, 24.42], [-5.7, 1.26, 24.04], [-1.9, -2.3, 7.44], [-7.6, 4.12, 6.88], [-3.8, -5.37, 8.82], [-1.9, -4.03, 8.92], [-1.9, -2.67, 10.83], [-3.8, -1.32, 10.78], [0.0, 0.0, 12.7], [-1.9, -4.03, 12.7], [-1.9, -2.69, 14.6], [-7.6, 4.03, 14.6], [-3.8, -5.37, 16.5], [-1.9, -4.03, 16.5], [-1.9, -2.69, 18.39], [-3.8, -1.34, 18.39], [-3.78, -5.34, 20.28], [-1.88, -4.02, 20.35], [-1.93, -2.67, 22.24], [-3.81, -1.35, 22.17], [-3.26, -6.17, 24.54], [-2.04, -3.11, 24.7], [-5.7, -7.67, 7.44], [-3.8, -6.62, 6.88], [-3.8, -0.0, 8.82], [-5.7, -9.4, 8.92], [-5.7, -8.05, 10.83], [-7.59, -6.69, 10.78], [-3.8, -5.37, 12.7], [-1.9, 1.34, 12.7], [-5.7, -8.06, 14.6], [-3.8, -6.71, 14.6], [-3.8, 0.0, 16.5], [-1.9, 1.34, 16.5], [-5.7, -8.06, 18.39], [-7.6, -6.71, 18.39], [-3.77, 0.01, 20.29], [-5.69, -9.35, 20.3], [-5.65, -7.88, 22.14], [-7.63, -6.69, 22.16], [-3.78, 0.03, 24.05], [-5.63, -9.39, 23.84], [-9.5, -2.3, 7.44], [-7.6, -1.25, 6.88], [-7.59, 5.37, 8.82], [-9.49, -4.03, 8.92], [-9.49, -2.67, 10.83], [-3.8, -6.69, 10.78], [-7.6, 0.0, 12.7], [-9.49, -4.03, 12.7], [-9.49, -2.69, 14.6], [-7.6, -1.34, 14.6], [0.0, 0.0, 16.5], [-9.49, -4.03, 16.5], [-9.49, -2.69, 18.39], [-3.8, -6.71, 18.39], [-0.05, -0.0, 20.29], [-9.52, -4.07, 20.24], [-9.58, -2.68, 22.05], [-3.74, -6.58, 22.26], [-0.26, -0.3, 24.09], [-9.7, -3.95, 24.04], [-6.84, -7.7, 36.3], [-5.89, 3.94, 36.0], [-7.79, -5.9, 34.15], [-4.94, 2.15, 34.14], [-6.84, -7.7, 32.1], [-5.89, 3.94, 32.08], [-7.78, -5.89, 30.12], [-4.97, 2.13, 30.09], [-6.87, -7.73, 28.17], [-5.91, 3.95, 28.16], [-7.69, -5.92, 26.26], [-5.24, 2.54, 25.9], [-4.94, -2.33, 36.3], [-7.79, -1.43, 36.0], [-5.89, -0.53, 34.15], [-6.84, -3.22, 34.14], [-4.94, -2.33, 32.1], [-7.79, -1.43, 32.08], [-5.91, -0.53, 30.03], [-6.8, -3.2, 30.08], [-4.94, -2.32, 28.04], [-7.78, -1.4, 27.96], [-5.83, -0.42, 25.98], [-6.73, -3.13, 25.99], [-6.84, 1.26, 36.3], [-2.09, -3.22, 36.0], [-7.79, 3.05, 34.15], [-8.74, 0.36, 34.14], [-6.84, 1.25, 32.1], [-2.09, -3.22, 32.08], [-7.82, 3.04, 30.06], [-8.72, 0.35, 30.04], [-6.83, 1.28, 27.99], [-2.12, -3.25, 28.1], [-7.88, 3.18, 25.92], [-8.84, 0.42, 25.96], [-1.14, -0.54, 36.3], [-3.99, 0.36, 36.0], [-2.09, 1.26, 34.15], [-3.04, -1.43, 34.14], [-1.14, -0.54, 32.1], [-3.99, 0.36, 32.08], [-2.07, 1.24, 30.11], [-3.04, -1.44, 30.1], [-1.14, -0.51, 28.01], [-3.96, 0.34, 28.09], [-2.41, 1.3, 26.09], [-3.06, -1.4, 26.04], [-8.74, -4.12, 36.3], [-3.99, -8.59, 36.0], [-9.69, -2.32, 34.15], [-10.64, -5.01, 34.14], [-8.74, -4.12, 32.1], [-3.99, -8.59, 32.08], [-9.68, -2.3, 30.07], [-10.65, -4.99, 30.08], [-8.67, -4.06, 28.13], [-3.97, -8.63, 28.02], [-9.41, -2.4, 25.83], [-10.28, -5.14, 26.11], [-3.04, -5.91, 36.3], [-5.89, -5.01, 36.0], [-3.99, -4.11, 34.15], [-4.94, -6.8, 34.14], [-3.04, -5.91, 32.1], [-5.89, -5.01, 32.08], [-3.97, -4.13, 30.06], [-4.91, -6.81, 30.08], [-3.05, -5.97, 27.96], [-5.83, -5.01, 28.07], [-4.0, -4.09, 25.88], [-5.1, -6.88, 26.12]], "largest_force_eV_per_A": 0.03}, "notes_on_the_results": {"warnings": ["The joined cell has rearranged, moving an atom of Zn in ZnS by 1.2 Å, and another search could end elsewhere.", "The crystals have begun to react or mix, and the values include that. These atoms have lost at least half of their shortest bonds to their own crystal, and are bonded to the other: 2 Zn of ZnS (from S to Pt) and 1 S of ZnS (from Zn to Pt)."]}, "run_times": ["structure search with the learned potential PET-MAD and D3 (172 atoms): 292 s on 16 vCPUs (Intel Xeon).", "r²SCAN+rVV10 potentials and edges of a bulk crystal in our DFT code (2 atoms): 4 s on 16 vCPUs (AMD EPYC).", "HSE06 band edges of a bulk crystal in our DFT code (2 atoms): 9 s on 16 vCPUs (Intel Xeon).", "r²SCAN+rVV10 relaxation of a slab in our DFT code, 5 runs (72 to 172 atoms): 38 to 670 s each on 16 vCPUs (AMD EPYC, Intel Xeon).", "r²SCAN+rVV10 single point of a slab in our DFT code, 2 runs (172 atoms): 256 to 294 s each on 60 vCPUs (Intel Xeon).", "r²SCAN+rVV10 single point of a slab in our DFT code, 3 runs (72 to 100 atoms): 64 to 176 s each on 16 vCPUs (Intel Xeon)."]}